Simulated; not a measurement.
{"subject": "Diffusion of S in place of Si, with one Si vacancy, along the coincidence interface of tetragonal MoSi2(110) with Ru(0001)", "series": ["Vacancies, alone or with a guest, diffusing along the coincidence interface of tetragonal MoSi2(110) with Ru(0001), in which the moving element changes", "Diffusion of S in place of Si, with one Si vacancy, along interfaces of MoSi2 (C11b), in which the liner or cap changes"], "method": "Plane-wave PAW r²SCAN, at a cutoff of 450 eV, with no spin–orbit coupling, zero-point energy, tunnelling or entropy. The periodic cell has 202 sites and one defect, 11.9 Å from its images. Its size is fixed, as are the atoms at its second interface, 13.5 Å away through the MoSi2 and 8.6 Å on the other side. The perfect crystal's cell has 81 sites, and meshes that are about as dense. The perfect crystal's lowest form was also relaxed in r²SCAN in a cell of 432 sites. That changes its lowest energy by -0.21 eV in r²SCAN, -0.15 eV in PBEsol and -0.17 eV in RPBE, and the segregation energies count from there. The perfect crystal's barriers are still the smaller cell's. A learned potential proposed the defect's forms and the hops between them, some of several atoms at once, from 4.5 Å into the MoSi2, where heights are negative, to 1.0 Å beyond the interface. The guest wasn't tried on the sites of the Ru or inside that, where it may lie lower. An optimiser of ours then relaxed on r²SCAN's forces the forms that might be lowest, and the forms and saddles of the lowest routes, aiming at 0.03 eV/Å, on 4 k-points and with a Gaussian smearing of 0.25 eV. Those runs had no spin. It passed by those of the host's hops that the potential, corrected by the case's DFT results, put about 0.3 eV or more under their route's top. Hops in which atoms pass from site to site in a ring round the cell, or that take an antisite about half its width from the rest of the defect, were left out. Each relaxed hop was traced from end to end, in steps that move no atom by more than about 1 Å, so a short one may have no points but its ends and its top. No frequencies were calculated. Each energy is a single point on 21 k-points, with a search for lower electronic states, extrapolated from a smearing of 0.15 eV. There the program solves a few k-points and interpolates to the rest, and the search's trials take a coarser mesh. The other methods are such single points on r²SCAN's deciding structures, on 21 k-points, scaled to their own volume of MoSi2: PBEsol (360 eV, lengths × 0.9978) and RPBE (360 eV, lengths × 1.0101). Lengths, charges and moments are r²SCAN's. A route is a chain of hops that carries S on without end, at least partly along the named direction, and its migration barrier is its highest point over that defect's lowest form. A guest and its vacancy or extra atom travel together, within about half the cell's width, so routes on which they part are left out. Of the host's atoms only Si was sent from site to site, so forms and routes with antisites weren't sought, though any that turned up count. They could raise or lower the barrier. Each migration barrier counts from the lowest state in its own cell, so where the interface binds the mover it can have a higher one than the crystal and still carry more.", "known_errors": "In random cases without a gap, a second search, twice as hard and on another potential, changed the easiest direction's value by 0.03 eV on average (2% of the mean value), and by over 0.1 eV in 4 of 32, and the other direction's by 0.02 eV on average (1% of the mean value), and by over 0.1 eV in 3 of 32. In tests, mostly of metals' grain boundaries, a new search in a cell of about twice the area changed the easiest direction's value by 0.15 eV on average (8% of the mean value), and by over 0.1 eV in 7 of 12, and the other direction's by 0.13 eV on average (6% of the mean value), and by over 0.1 eV in 3 of 11. One ordered boundary or interface at 0 K isn't a real one, which is more disordered and has many routes. In MoSi2 and WSi2 a defect's energy can converge slowly with the cell's size. So a weak binding's sign may differ at a lower coverage. ", "lab_check": "This sort missed its lab check, of activation energies along wires' interfaces. Differences between liners or caps were off by 0.39 eV, or 128% of their measured size. Real liners and caps are often amorphous, and ours are crystals.", "clean_interface": {"method": "r²SCAN", "surface_cells_of_wire_and_partner": [7, 19], "angle_between_their_shortest_lattice_vectors_deg": 4.2, "wire_strain_percent": 0, "partner_principal_strains_percent": [1.6, 1.3], "wire_thickness_A": 13.5, "partner_thickness_A": 8.6, "wire_atoms_in_a_full_layer": 21, "wire_atoms_added_at_the_interface": 0, "wires_outer_layers": [{"atoms": 21, "spacing_from_the_partners_first_layer_A": 2.22}], "pairs_across_the_interface": {"Mo-Ru": {"shortest_A": 2.49, "within_3.6_A": {"pairs_per_nm2": 21.8, "mean_A": 2.98}}, "Si-Ru": {"shortest_A": 2.32, "within_3.08_A": {"pairs_per_nm2": 26.6, "mean_A": 2.64}}}, "work_of_separation_J_m2": 4.24, "work_of_parting_one_layer_within_the_wire_J_m2": 3.73, "found_by": "learned potentials' searches over translations and the number of the wire's formula units, with the lowest forms relaxed in r²SCAN. The orientation and termination were chosen, and the interface was kept sharp."}, "in_the_perfect_crystal": [{"defect": "S in place of Si, with one Si vacancy", "searched": {"PET-MAD": {"starts": 42, "forms": 12, "paths": 19}, "r²SCAN": {"forms": 3, "paths": 2, "further_tops_looked_at": 1}}, "forms": [{"form": "A", "S": {"neighbours_A": {"Mo": [2.46, 2.46, 2.47, 2.47]}, "next_atom_beyond_those_A": 2.86, "Voronoi_volume_A3": 15.5, "from_the_nearest_Si_site_A": 0.34, "Bader_charge_e": -0.9}, "emptiest_Si_site_before_it_was_emptied": {"neighbours_A": {"Si": [2.58, 2.63, 2.63, 2.63, 2.63, 3.2, 3.2, 3.2, 3.2], "Mo": [2.6, 2.6, 2.6, 2.6, 2.62]}, "next_atom_beyond_those_A": 4.11, "Voronoi_volume_A3": 13.4}, "nearest_atom_to_that_site_now_A": 2.23, "S_to_that_A": 2.23, "over_the_lowest_form_eV": {"r²SCAN": 0.0}}, {"form": "B", "S": {"neighbours_A": {"Mo": [2.45, 2.56, 2.56, 2.63, 2.71], "Si": [2.66, 2.67, 2.67, 2.82, 3.07, 3.07]}, "next_atom_beyond_those_A": 3.33, "Voronoi_volume_A3": 15.0, "from_the_nearest_Si_site_A": 0.15, "Bader_charge_e": -0.87}, "emptiest_Si_site_before_it_was_emptied": {"neighbours_A": {"Si": [2.58, 2.63, 2.63, 2.63, 2.63, 3.2, 3.2, 3.2, 3.2], "Mo": [2.6, 2.6, 2.6, 2.6, 2.62]}, "next_atom_beyond_those_A": 4.11, "Voronoi_volume_A3": 13.4}, "nearest_atom_to_that_site_now_A": 2.43, "S_to_that_A": 2.5, "over_the_lowest_form_eV": {"r²SCAN": 0.4}}, {"form": "C", "S": {"neighbours_A": {"Mo": [2.51, 2.51, 2.55, 2.55, 2.68], "Si": [2.6, 2.69, 2.69, 2.76, 2.76]}, "next_atom_beyond_those_A": 3.22, "Voronoi_volume_A3": 13.7, "from_the_nearest_Si_site_A": 0.09, "Bader_charge_e": -0.92}, "emptiest_Si_site_before_it_was_emptied": {"neighbours_A": {"Si": [2.58, 2.63, 2.63, 2.63, 2.63, 3.2, 3.2, 3.2, 3.2], "Mo": [2.6, 2.6, 2.6, 2.6, 2.62]}, "next_atom_beyond_those_A": 4.11, "Voronoi_volume_A3": 13.4}, "nearest_atom_to_that_site_now_A": 2.45, "S_to_that_A": 3.15, "over_the_lowest_form_eV": {"r²SCAN": 0.49}}], "main_hops": [{"hop": 1, "between_forms": ["B", "B"], "atoms_that_move_A": [["S", 2.37]], "S_at_the_top": {"neighbours_A": {"Mo": [2.32, 2.37, 2.62], "Si": [2.38, 2.49]}, "next_atom_beyond_those_A": 2.94, "Voronoi_volume_A3": 16.4, "Bader_charge_e": -0.92}, "top_over_its_two_ends_eV": {"r²SCAN": [0.71, 0.71]}, "top_over_the_lowest_form_eV": {"r²SCAN": 1.1}}, {"hop": 2, "between_forms": ["B", "C"], "atoms_that_move_A": [["Si", 2.46]], "Si_at_the_top": {"neighbours_A": {"Si": [2.36, 2.39], "Mo": [2.38, 2.39]}, "next_atom_beyond_those_A": 2.88, "Voronoi_volume_A3": 16.5, "Bader_charge_e": 0.03}, "top_over_its_two_ends_eV": {"r²SCAN": [0.75, 0.66]}, "top_over_the_lowest_form_eV": {"r²SCAN": 1.15}}], "lowest_route_in_any_direction": {"hops_in_a_repeat": 10, "repeat_A": 4.53, "highest_hop": 2, "migration_barrier_eV": {"r²SCAN": 1.15, "PBEsol": 1.12, "RPBE": 1.05}}}], "at_the_interface": [{"defect": "S in place of Si, with one Si vacancy", "searched": {"PET-MAD": {"starts": 292, "forms": 313, "paths": 482}, "r²SCAN": {"forms": 67, "paths": 51, "further_tops_looked_at": 11}}, "forms": [{"form": "A", "S": {"height_A": -0.55, "neighbours_A": {"Ru": [2.24, 2.32, 2.49], "Mo": [2.36, 2.39]}, "next_atom_beyond_those_A": 3.09, "Voronoi_volume_A3": 15.7, "from_the_nearest_Si_site_A": 1.32, "Bader_charge_e": -0.67}, "emptiest_Si_site_before_it_was_emptied": {"height_A": -1.3, "neighbours_A": {"Ru": [2.4], "Si": [2.49, 2.61, 2.62, 2.67, 3.07, 3.08], "Mo": [2.49, 2.56, 2.59, 2.62]}, "next_atom_beyond_those_A": 3.6, "Voronoi_volume_A3": 13.2}, "nearest_atom_to_that_site_now_A": 1.55, "S_to_that_A": 1.55, "over_the_lowest_form_eV": {"r²SCAN": 0.0}}, {"form": "B", "S": {"height_A": -3.31, "neighbours_A": {"Mo": [2.44, 2.51, 2.6, 2.61, 2.65], "Si": [2.61, 2.66, 2.72, 2.76, 2.76]}, "next_atom_beyond_those_A": 3.14, "Voronoi_volume_A3": 13.7, "from_the_nearest_Si_site_A": 0.12, "Bader_charge_e": -0.93}, "emptiest_Si_site_before_it_was_emptied": {"height_A": -0.98, "neighbours_A": {"Ru": [2.43, 2.74, 2.98], "Si": [2.51, 2.56, 2.58, 2.76], "Mo": [2.59, 2.61, 2.67, 2.72]}, "next_atom_beyond_those_A": 3.31, "Voronoi_volume_A3": 13.4}, "nearest_atom_to_that_site_now_A": 2.26, "S_to_that_A": 3.2, "over_the_lowest_form_eV": {"r²SCAN": 1.05}}, {"form": "C", "S": {"height_A": -1.26, "neighbours_A": {"Ru": [2.37], "Mo": [2.43, 2.45, 2.56, 2.67], "Si": [2.61, 2.63, 2.72, 2.82]}, "next_atom_beyond_those_A": 3.18, "Voronoi_volume_A3": 13.6, "from_the_nearest_Si_site_A": 0.13, "Bader_charge_e": -0.9}, "emptiest_Si_site_before_it_was_emptied": {"height_A": -3.35, "neighbours_A": {"Mo": [2.57, 2.6, 2.61, 2.61, 2.63], "Si": [2.59, 2.63, 2.63, 2.65, 2.7, 3.11, 3.22, 3.22, 3.23]}, "next_atom_beyond_those_A": 4.08, "Voronoi_volume_A3": 13.5}, "nearest_atom_to_that_site_now_A": 2.51, "S_to_that_A": 3.03, "over_the_lowest_form_eV": {"r²SCAN": 1.48}}, {"form": "D", "S": {"height_A": -3.36, "neighbours_A": {"Mo": [2.45, 2.47, 2.61, 2.61, 2.78], "Si": [2.63, 2.67, 2.68, 2.83, 3.06]}, "next_atom_beyond_those_A": 3.2, "Voronoi_volume_A3": 15.2, "from_the_nearest_Si_site_A": 0.2, "Bader_charge_e": -0.88}, "emptiest_Si_site_before_it_was_emptied": {"height_A": -3.38, "neighbours_A": {"Mo": [2.53, 2.61, 2.62, 2.63, 2.63], "Si": [2.59, 2.62, 2.62, 2.62, 2.76, 3.05, 3.07, 3.2, 3.21]}, "next_atom_beyond_those_A": 4.09, "Voronoi_volume_A3": 13.4}, "nearest_atom_to_that_site_now_A": 2.43, "S_to_that_A": 2.43, "over_the_lowest_form_eV": {"r²SCAN": 1.57}}, {"form": "E", "S": {"height_A": -2.42, "neighbours_A": {"Si": [2.18, 2.32], "Mo": [2.39, 2.49, 2.5, 2.63]}, "next_atom_beyond_those_A": 3.34, "Voronoi_volume_A3": 15.8, "from_the_nearest_Si_site_A": 1.4, "Bader_charge_e": -1.35}, "emptiest_Si_site_before_it_was_emptied": {"height_A": -1.21, "neighbours_A": {"Ru": [2.36], "Si": [2.54, 2.6, 2.65, 2.66], "Mo": [2.55, 2.58, 2.61, 2.67]}, "next_atom_beyond_those_A": 3.11, "Voronoi_volume_A3": 13.4}, "nearest_atom_to_that_site_now_A": 1.86, "S_to_that_A": 1.86, "over_the_lowest_form_eV": {"r²SCAN": 1.81}}], "main_hops": [{"hop": 1, "between_forms": ["one that isn't listed", "one that isn't listed"], "atoms_that_move_A": [["Si", 2.5]], "Si_at_the_top": {"height_A": -1.91, "neighbours_A": {"Si": [2.37, 2.43], "Mo": [2.4, 2.42, 2.63]}, "next_atom_beyond_those_A": 3.0, "Voronoi_volume_A3": 16.2, "Bader_charge_e": 0.02}, "top_over_the_lowest_form_eV": {"r²SCAN": 2.24}}, {"hop": 2, "between_forms": ["one that isn't listed", "one that isn't listed"], "atoms_that_move_A": [["Si", 2.57]], "Si_at_the_top": {"height_A": -2.05, "neighbours_A": {"Mo": [2.36, 2.38], "Si": [2.37, 2.45]}, "next_atom_beyond_those_A": 2.73, "Voronoi_volume_A3": 16.3, "Bader_charge_e": 0.08}, "top_over_the_lowest_form_eV": {"r²SCAN": 2.26}}, {"hop": 3, "between_forms": ["E", "C"], "atoms_that_move_A": [["S", 1.81]], "S_at_the_top": {"height_A": -1.82, "neighbours_A": {"Si": [2.24, 2.33], "Mo": [2.32, 2.39, 2.44]}, "next_atom_beyond_those_A": 3.09, "Voronoi_volume_A3": 15.5, "Bader_charge_e": -1.23}, "top_over_its_two_ends_eV": {"r²SCAN": [0.47, 0.8]}, "top_over_the_lowest_form_eV": {"r²SCAN": 2.29}}, {"hop": 4, "between_forms": ["D", "B"], "atoms_that_move_A": [["Si", 2.76]], "Si_at_the_top": {"height_A": -2.1, "neighbours_A": {"Si": [2.33, 2.44], "Mo": [2.36, 2.37]}, "next_atom_beyond_those_A": 2.74, "Voronoi_volume_A3": 15.9, "Bader_charge_e": 0.07}, "top_over_its_two_ends_eV": {"r²SCAN": [0.76, 1.27]}, "top_over_the_lowest_form_eV": {"r²SCAN": 2.32}}], "lowest_route_along_[-111]": {"hops_in_a_repeat": 56, "repeat_A": {"[-111]": 6.83, "the normal to [-111]": 19.59}, "highest_hop": 4, "migration_barrier_eV": {"r²SCAN": 2.32, "PBEsol": 2.31, "RPBE": 2.18}}, "lowest_route_along_the_normal_to_[-111]": {"hops_in_a_repeat": 56, "repeat_A": {"[-111]": 6.83, "the normal to [-111]": 19.59}, "highest_hop": 4, "migration_barrier_eV": {"r²SCAN": 2.32, "PBEsol": 2.31, "RPBE": 2.18}}}], "result": {"in the perfect crystal": {"migration_barrier_eV": {"r²SCAN": 1.15, "PBEsol": 1.12, "RPBE": 1.05}}, "along [-111]": {"migration_barrier_eV": {"r²SCAN": 2.32, "PBEsol": 2.31, "RPBE": 2.18}}, "along the normal to [-111]": {"migration_barrier_eV": {"r²SCAN": 2.32, "PBEsol": 2.31, "RPBE": 2.18}}, "segregation_energy_eV_negative_if_bound": {"r²SCAN": -1.0, "PBEsol": -0.94, "RPBE": -0.96}, "easiest_top_over_the_lowest_state_in_the_perfect_crystal_eV": {"r²SCAN": 1.32, "PBEsol": 1.37, "RPBE": 1.22}, "easiest_direction_less_the_perfect_crystal_eV": {"r²SCAN": 1.17, "PBEsol": 1.19, "RPBE": 1.14}, "agreement": "The methods agree on the sign. In r²SCAN, PBEsol and RPBE the migration barrier is higher along the interface. They span 0.05 eV, or 4% of the largest.", "with_the_segregation_energy_counted": {"about": "That difference plus the segregation energy is the change in the activation energy of the flux that this defect carries, while it's dilute and in equilibrium with the perfect crystal. A strongly bound one soon fills its sites, and then gains less. Another defect may carry more.", "easiest_direction_less_the_perfect_crystal_eV": {"r²SCAN": 0.17, "PBEsol": 0.25, "RPBE": 0.18}, "agreement": "The methods agree on the sign. In r²SCAN, PBEsol and RPBE that flux has a higher activation energy along the interface. They span 0.08 eV, or 32% of the largest."}, "log10_rates": {"about": "The common logarithm of (kT/h) exp(−E/kT), per second, with that migration barrier as E. The prefactor is assumed, and entropies and correlation are left out, so it may be off by a few powers of ten. It's for a defect that is already there.", "at_100_C": {"easiest direction": {"r²SCAN": -18.4, "PBEsol": -18.3, "RPBE": -16.6, "spread": 1.8}, "perfect crystal": {"r²SCAN": -2.6, "PBEsol": -2.2, "RPBE": -1.3, "spread": 1.3}}, "at_400_C": {"easiest direction": {"r²SCAN": -4.2, "PBEsol": -4.1, "RPBE": -3.2, "spread": 1.0}, "perfect crystal": {"r²SCAN": 4.5, "PBEsol": 4.8, "RPBE": 5.3, "spread": 0.8}}}}, "structures": {"of": "S in place of Si, with one Si vacancy, at the interface, relaxed in r²SCAN", "cell_A": [[11.2827, 3.9183, 0.0], [2.2264, 11.755, 0.0], [-0.1415, 0.4858, 22.0889]], "interface_at_z_A": 11.04, "symbols": "Mo Mo Mo Mo Mo Mo Mo Ru Ru Ru Ru Ru Ru Ru Ru Ru Ru Ru Ru Ru Ru Ru Ru Ru Ru Ru Si Si Si Si Si Si Si Si Si Si Si Si Si Si Mo Mo Mo Mo Mo Mo Mo Mo Mo Mo Mo Mo Mo Mo Mo Mo Mo Mo Mo Mo Mo Mo Mo Mo Mo Mo Mo Mo Mo Mo Mo Mo Mo Mo Mo Ru Ru Ru Ru Ru Ru Ru Ru Ru Ru Ru Ru Ru Ru Ru Ru Ru Ru Ru Ru Ru Ru Ru Ru Ru Ru Ru Ru Ru Ru Ru Ru Ru Ru Ru Ru Ru Ru Ru Ru Ru Ru Ru Ru Ru Ru Ru Ru Ru Ru Ru Ru Ru Ru Ru Ru Ru Si Si Si Si Si Si Si Si Si Si Si Si Si Si Si Si Si Si Si Si Si Si Si Si Si Si Si Si Si Si Si Si Si Si Si Si Si Si Si Si Si Si Si Si Si Si Si Si Si Si Si Si Si Si Si Si Si Si Si Si Si Si Si Si Si Si Si Si S", "lowest_form_A": [[2.5, 11.25, 20.72], [2.5, 3.48, 20.75], [7.04, 3.48, 20.78], [4.81, 7.43, 20.72], [9.29, 7.38, 20.77], [6.96, 11.34, 20.73], [11.53, 11.27, 20.73], [3.4, 9.28, 18.56], [11.99, 13.38, 18.61], [1.87, 7.05, 18.46], [3.05, 4.6, 18.41], [10.33, 11.2, 18.42], [11.6, 8.72, 18.48], [1.46, 2.29, 18.46], [7.72, 11.38, 18.33], [8.82, 8.96, 18.47], [10.04, 6.39, 18.44], [2.12, 11.88, 18.35], [6.13, 9.22, 18.63], [7.29, 6.72, 18.57], [8.41, 4.15, 18.4], [4.52, 6.76, 18.34], [5.79, 4.34, 18.43], [9.2, 13.72, 18.43], [4.15, 2.09, 18.53], [4.85, 11.59, 18.59], [4.72, 12.71, 20.68], [0.22, 2.16, 20.59], [4.75, 4.82, 20.56], [2.54, 6.05, 20.6], [9.34, 4.8, 20.55], [7.06, 5.98, 20.79], [7.12, 8.63, 20.69], [4.74, 10.0, 20.6], [11.5, 8.68, 20.88], [9.27, 10.03, 20.61], [9.26, 12.56, 20.56], [4.84, 2.19, 20.78], [2.46, 8.65, 20.67], [11.45, 14.01, 20.78], [3.77, 8.86, 0.87], [6.0, 12.79, 0.88], [10.53, 12.76, 0.88], [6.03, 4.96, 0.89], [10.56, 4.94, 0.89], [8.27, 8.88, 0.87], [1.53, 4.95, 0.88], [4.89, 6.91, 3.14], [7.14, 10.83, 3.13], [11.66, 10.83, 3.14], [7.17, 3.0, 3.14], [2.63, 10.83, 3.14], [9.41, 6.92, 3.15], [2.65, 3.0, 3.14], [6.03, 4.96, 5.4], [8.27, 8.87, 5.4], [1.5, 4.96, 5.39], [10.52, 12.8, 5.39], [3.76, 8.89, 5.39], [10.54, 4.96, 5.4], [6.0, 12.81, 5.39], [7.16, 3.04, 7.66], [9.41, 6.91, 7.68], [2.62, 3.01, 7.66], [11.65, 10.84, 7.65], [4.85, 6.9, 7.62], [2.62, 10.84, 7.66], [7.15, 10.87, 7.6], [10.5, 12.81, 9.84], [10.59, 4.93, 9.9], [5.98, 12.94, 9.92], [1.46, 4.93, 9.91], [6.01, 4.94, 9.92], [3.72, 8.89, 9.85], [8.29, 8.93, 9.85], [2.12, 10.22, 12.11], [10.6, 14.27, 12.2], [11.77, 11.89, 12.17], [1.77, 5.54, 12.29], [9.14, 12.08, 12.21], [10.27, 9.49, 12.03], [11.44, 7.02, 11.99], [6.4, 12.19, 12.25], [7.57, 9.83, 12.21], [8.74, 7.26, 12.14], [9.85, 4.83, 12.29], [4.78, 10.05, 12.11], [5.98, 7.33, 12.06], [7.23, 5.02, 12.2], [3.23, 7.69, 12.19], [4.41, 5.24, 12.15], [5.6, 2.82, 12.06], [2.87, 3.02, 12.08], [3.66, 12.48, 12.04], [3.4, 9.32, 14.24], [11.96, 13.44, 14.25], [1.83, 7.08, 14.34], [3.0, 4.54, 14.27], [10.4, 11.11, 14.23], [11.58, 8.68, 14.24], [1.49, 2.3, 14.25], [7.66, 11.37, 14.33], [8.84, 8.89, 14.26], [10.06, 6.46, 14.26], [2.19, 11.79, 14.25], [6.09, 9.1, 14.26], [7.3, 6.66, 14.24], [8.46, 4.13, 14.35], [4.58, 6.84, 14.23], [5.78, 4.35, 14.27], [9.16, 13.68, 14.25], [4.21, 2.09, 14.25], [4.91, 11.59, 14.26], [2.08, 10.22, 16.37], [10.65, 14.29, 16.37], [11.79, 11.87, 16.34], [1.71, 5.48, 16.37], [9.11, 12.09, 16.28], [10.26, 9.57, 16.38], [11.47, 7.12, 16.37], [6.32, 12.28, 16.38], [7.51, 9.76, 16.36], [8.73, 7.33, 16.36], [9.91, 4.86, 16.29], [4.79, 10.01, 16.36], [5.99, 7.54, 16.38], [7.17, 5.12, 16.38], [3.28, 7.77, 16.36], [4.45, 5.24, 16.27], [5.61, 2.78, 16.37], [2.9, 2.98, 16.35], [3.61, 12.47, 16.35], [6.02, 10.18, 0.85], [3.75, 11.47, 0.85], [6.06, 2.35, 0.9], [3.78, 3.64, 0.87], [12.8, 14.09, 0.88], [8.3, 3.64, 0.87], [8.3, 6.26, 0.89], [6.03, 7.56, 0.87], [1.52, 2.34, 0.88], [10.52, 7.55, 0.92], [10.54, 10.18, 0.86], [8.26, 11.48, 0.85], [3.79, 6.27, 0.84], [1.5, 7.55, 0.87], [7.16, 8.23, 3.14], [4.88, 9.52, 3.13], [9.4, 12.14, 3.14], [7.12, 13.44, 3.14], [2.65, 8.22, 3.13], [11.64, 13.43, 3.13], [9.43, 4.31, 3.14], [7.14, 5.6, 3.14], [4.89, 12.14, 3.14], [0.38, 1.68, 3.14], [11.68, 8.23, 3.15], [9.39, 9.52, 3.14], [4.91, 4.31, 3.15], [2.64, 5.6, 3.15], [8.28, 6.27, 5.43], [6.01, 7.57, 5.41], [10.54, 10.19, 5.4], [8.25, 11.48, 5.42], [3.77, 6.27, 5.43], [1.49, 7.56, 5.4], [12.79, 14.11, 5.4], [8.28, 3.66, 5.41], [6.02, 10.19, 5.41], [3.74, 11.49, 5.41], [1.52, 2.35, 5.41], [10.52, 7.56, 5.42], [6.04, 2.36, 5.41], [3.75, 3.65, 5.42], [9.42, 4.32, 7.69], [7.11, 5.67, 7.73], [11.65, 8.23, 7.68], [9.38, 9.54, 7.64], [4.9, 4.32, 7.67], [2.62, 5.61, 7.71], [2.62, 8.23, 7.66], [11.62, 13.44, 7.64], [7.13, 8.25, 7.69], [4.9, 9.51, 7.68], [4.91, 12.12, 7.72], [0.39, 1.7, 7.68], [9.37, 12.16, 7.68], [7.11, 13.46, 7.66], [12.7, 14.1, 9.84], [8.3, 3.7, 10.06], [1.51, 2.35, 10.0], [10.43, 7.64, 9.94], [8.3, 14.05, 9.82], [3.79, 3.7, 9.95], [3.82, 6.32, 9.98], [1.53, 7.52, 10.02], [8.25, 6.25, 9.99], [3.82, 11.4, 9.91], [10.44, 10.34, 9.84], [8.07, 11.46, 10.07], [6.02, 8.93, 10.49]], "top_of_the_easiest_route_A": [[2.5, 11.25, 20.72], [2.5, 3.48, 20.75], [7.04, 3.48, 20.78], [4.81, 7.43, 20.72], [9.29, 7.38, 20.77], [6.96, 11.34, 20.73], [11.53, 11.27, 20.73], [3.4, 9.28, 18.56], [11.99, 13.38, 18.61], [1.87, 7.05, 18.46], [3.05, 4.6, 18.41], [10.33, 11.2, 18.42], [11.6, 8.72, 18.48], [1.46, 2.29, 18.46], [7.72, 11.38, 18.33], [8.82, 8.96, 18.47], [10.04, 6.39, 18.44], [2.12, 11.88, 18.35], [6.13, 9.22, 18.63], [7.29, 6.72, 18.57], [8.41, 4.15, 18.4], [4.52, 6.76, 18.34], [5.79, 4.34, 18.43], [9.2, 13.72, 18.43], [4.15, 2.09, 18.53], [4.85, 11.59, 18.59], [4.72, 12.71, 20.68], [0.22, 2.16, 20.59], [4.75, 4.82, 20.56], [2.54, 6.05, 20.6], [9.34, 4.8, 20.55], [7.06, 5.98, 20.79], [7.12, 8.63, 20.69], [4.74, 10.0, 20.6], [11.5, 8.68, 20.88], [9.27, 10.03, 20.61], [9.26, 12.56, 20.56], [4.84, 2.19, 20.78], [2.46, 8.65, 20.67], [11.45, 14.01, 20.78], [3.79, 8.86, 0.87], [6.01, 12.79, 0.88], [10.54, 12.77, 0.88], [6.04, 4.96, 0.89], [10.57, 4.94, 0.89], [8.29, 8.88, 0.88], [1.54, 4.96, 0.88], [4.92, 6.92, 3.14], [7.17, 10.84, 3.14], [11.69, 10.82, 3.13], [7.19, 3.0, 3.14], [2.66, 10.83, 3.13], [9.43, 6.92, 3.15], [2.67, 3.0, 3.14], [6.06, 4.97, 5.4], [8.33, 8.88, 5.42], [1.54, 4.97, 5.4], [10.59, 12.82, 5.33], [3.8, 8.88, 5.39], [10.59, 4.97, 5.4], [6.03, 12.8, 5.39], [7.2, 3.07, 7.67], [9.46, 6.96, 7.65], [2.69, 3.01, 7.67], [11.72, 10.81, 7.68], [4.9, 6.91, 7.66], [2.68, 10.85, 7.65], [7.16, 10.78, 7.6], [10.63, 12.89, 9.86], [10.65, 4.97, 9.88], [6.11, 12.88, 9.89], [1.49, 4.93, 9.91], [6.06, 5.04, 9.91], [3.84, 8.91, 9.89], [8.33, 8.89, 9.8], [2.09, 10.22, 12.09], [10.56, 14.27, 12.18], [11.74, 11.87, 12.16], [1.73, 5.54, 12.3], [9.08, 12.06, 12.14], [10.22, 9.49, 12.08], [11.43, 7.01, 12.0], [6.34, 12.14, 12.24], [7.49, 9.8, 12.19], [8.72, 7.27, 12.15], [9.83, 4.84, 12.28], [4.79, 10.0, 12.18], [5.93, 7.49, 12.14], [7.22, 5.04, 12.22], [3.2, 7.71, 12.2], [4.38, 5.26, 12.16], [5.54, 2.85, 12.08], [2.87, 3.04, 12.06], [3.59, 12.47, 12.06], [3.35, 9.32, 14.27], [11.93, 13.44, 14.24], [1.8, 7.08, 14.34], [2.99, 4.54, 14.27], [10.35, 11.13, 14.21], [11.56, 8.68, 14.25], [1.47, 2.3, 14.26], [7.64, 11.35, 14.31], [8.81, 8.89, 14.28], [10.03, 6.46, 14.25], [2.17, 11.78, 14.24], [6.07, 9.09, 14.26], [7.28, 6.65, 14.25], [8.44, 4.13, 14.34], [4.54, 6.83, 14.25], [5.77, 4.36, 14.28], [9.13, 13.65, 14.22], [4.18, 2.07, 14.24], [4.88, 11.58, 14.28], [2.06, 10.22, 16.38], [10.63, 14.28, 16.37], [11.76, 11.87, 16.34], [1.7, 5.48, 16.38], [9.09, 12.09, 16.27], [10.25, 9.58, 16.37], [11.46, 7.12, 16.38], [6.31, 12.27, 16.38], [7.5, 9.77, 16.36], [8.72, 7.33, 16.36], [9.9, 4.86, 16.29], [4.78, 10.0, 16.37], [5.98, 7.54, 16.39], [7.16, 5.12, 16.39], [3.26, 7.76, 16.35], [4.44, 5.23, 16.28], [5.6, 2.77, 16.36], [2.89, 2.98, 16.35], [3.59, 12.47, 16.35], [6.03, 10.18, 0.85], [3.76, 11.47, 0.85], [6.08, 2.35, 0.9], [3.79, 3.64, 0.86], [12.82, 14.09, 0.88], [8.32, 3.64, 0.87], [8.32, 6.26, 0.88], [6.04, 7.56, 0.86], [1.53, 2.34, 0.87], [10.53, 7.55, 0.92], [10.55, 10.18, 0.87], [8.27, 11.48, 0.84], [3.8, 6.27, 0.84], [1.52, 7.56, 0.86], [7.19, 8.23, 3.13], [4.9, 9.52, 3.12], [9.43, 12.14, 3.13], [7.15, 13.44, 3.14], [2.67, 8.23, 3.13], [11.67, 13.44, 3.15], [9.46, 4.31, 3.14], [7.17, 5.6, 3.14], [4.91, 12.15, 3.13], [0.41, 1.68, 3.13], [11.71, 8.24, 3.14], [9.42, 9.53, 3.14], [4.94, 4.31, 3.14], [2.66, 5.61, 3.14], [8.33, 6.27, 5.4], [6.03, 7.56, 5.39], [10.58, 10.25, 5.38], [8.31, 11.52, 5.44], [3.8, 6.27, 5.4], [1.53, 7.58, 5.41], [12.83, 14.11, 5.4], [8.32, 3.65, 5.41], [6.06, 10.2, 5.36], [3.78, 11.49, 5.39], [1.56, 2.36, 5.4], [10.57, 7.57, 5.4], [6.12, 2.34, 5.43], [3.8, 3.65, 5.41], [9.48, 4.32, 7.69], [7.2, 5.6, 7.67], [11.75, 8.2, 7.67], [4.94, 4.33, 7.68], [2.64, 5.64, 7.7], [2.65, 8.24, 7.68], [11.59, 13.4, 7.6], [7.14, 8.19, 7.61], [4.92, 9.54, 7.67], [4.93, 12.17, 7.68], [0.44, 1.71, 7.68], [7.16, 13.49, 7.58], [12.8, 14.13, 9.78], [8.4, 3.76, 10.08], [1.61, 2.34, 10.02], [10.49, 7.65, 9.95], [8.44, 14.18, 9.94], [3.84, 3.72, 9.97], [3.78, 6.32, 10.02], [1.59, 7.57, 10.02], [8.32, 6.29, 9.99], [6.1, 7.66, 9.76], [6.22, 10.31, 10.11], [3.88, 11.42, 9.94], [10.55, 10.45, 10.01], [8.61, 12.08, 8.94], [9.36, 9.6, 7.69]]}, "run_times": ["search for forms and paths on the learned potential PET-MAD (201 atoms): 2,915 s on 16 vCPUs (Intel Xeon).", "r²SCAN relaxations of forms, paths and saddles in the DFT code, 34 runs (201 atoms): 14 to 174 s each on one H100.", "force constants on the learned potential PET-MAD, from which DFT's optimiser starts, 31 runs (201 atoms): 99 to 638 s each on 8 vCPUs (AMD EPYC, Intel Xeon).", "search for forms and paths on the learned potential PET-MAD, 12 runs (80 to 201 atoms): 3 to 1,110 s each on 8 vCPUs (AMD EPYC, Intel Xeon).", "r²SCAN single point, with a search for lower electronic states, in the DFT code, 12 runs (201 to 432 atoms): 46 to 69 s each on one H100.", "PBEsol stresses of the perfect crystal, for its lattice, in the DFT code (3 atoms): 20 s on 16 vCPUs (AMD EPYC).", "PBEsol single point, with a search for lower electronic states, in the DFT code, 5 runs (201 to 432 atoms): 21 to 35 s each on one H100.", "RPBE stresses of the perfect crystal, for its lattice, in the DFT code (3 atoms): 19 s on 16 vCPUs (AMD EPYC).", "RPBE single point, with a search for lower electronic states, in the DFT code, 5 runs (201 to 432 atoms): 21 to 33 s each on one H100.", "PBEsol single point, with a search for lower electronic states, in the DFT code (202 atoms): 29 s on one H200.", "RPBE single point, with a search for lower electronic states, in the DFT code (202 atoms): 35 s on one H200.", "r²SCAN relaxations of forms, paths and saddles in the DFT code, 4 runs (80 atoms): 75 to 953 s each on 8 vCPUs (Intel Xeon).", "r²SCAN single point, with a search for lower electronic states, in the DFT code, 7 runs (80 to 81 atoms): 231 to 630 s each on 8 vCPUs (AMD EPYC, AMD EPYC 9755, Intel Xeon).", "PBEsol single point, with a search for lower electronic states, in the DFT code, 6 runs (80 to 81 atoms): 78 to 170 s each on 8 vCPUs (AMD EPYC, AMD EPYC 9755, Intel Xeon).", "RPBE single point, with a search for lower electronic states, in the DFT code, 6 runs (80 to 81 atoms): 89 to 156 s each on 8 vCPUs (AMD EPYC, AMD EPYC 9755).", "r²SCAN relaxation (80 atoms): 58 s on 8 vCPUs (AMD EPYC).", "rev-vdW-DF2 stresses of the perfect crystal, for its lattice, in the DFT code (3 atoms): 36 s on 16 vCPUs (Intel Xeon).", "rev-vdW-DF2 single point, with a search for lower electronic states, in the DFT code, 2 runs (80 to 81 atoms): 112 to 144 s each on 8 vCPUs (AMD EPYC, Intel Xeon).", "r²SCAN relaxation (431 atoms): 15 s on one H100.", "rev-vdW-DF2 single point, with a search for lower electronic states, in the DFT code, 2 runs (431 to 432 atoms): 26 to 34 s each on one H100."]}